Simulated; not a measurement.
{"formula": "FrTlCuF6", "space_group": "Imma", "property": "magnetic ground state among collinear orders", "method": {"name": "r²SCAN", "program": "dft", "known_error": "On insulators without a U in our tests, it told rightly whether a magnet has a net moment or is an antiferromagnet in 124 of 135, missed measured ordered moments by 0.4 μB on average, and gave an order to 9 of 22 that really have none."}, "notes": ["The moments are spins alone, and a site's is that within a sphere whose radius is about 0.4 of its atom's shortest bond.", "The values with spin–orbit coupling rest on a further run, with no atom moved and the spins started along c. All the others leave it out.", "Nearly all the compounds of Fr from which the hull is built are copies of like elements' compounds, so a missing competing phase is likelier than usual."], "caution": "Some of these results are doubtful; see the notes after them.", "values": {"magnetic_order": "antiferromagnetic", "kind_of_order_is_decided_in_this_method": true, "net_moment_μB_per_formula_unit": 0.0, "site_moments_μB": {"Cu": [0.76, -0.76]}, "with_spin_orbit": {"sizes_of_spin_moments_μB": {"Cu": 0.76}}, "without_it_on_the_same_k_points": {"sizes_of_spin_moments_μB": {"Cu": 0.76}}, "list_of_orders": [{"order": "the ground state's order (spins opposed in all of the Cu–Cu pairs at 3.65 Å and none at 6.81 Å)", "energy_meV_per_magnetic_atom": -58}, {"order": "spins opposed in all of the Cu–Cu pairs at 3.65 Å and half at 6.81 Å", "energy_meV_per_magnetic_atom": -58}, {"order": "spins opposed in all of the Cu–Cu pairs at 3.65 Å and all at 6.81 Å", "energy_meV_per_magnetic_atom": -57}, {"order": "spins opposed in half of the Cu–Cu pairs at 3.65 Å and none at 6.81 Å", "energy_meV_per_magnetic_atom": -30}, {"order": "parallel spins", "energy_meV_per_magnetic_atom": 0}]}, "structure": {"cell": {"a": 7.319, "b": 8.044, "c": 10.953}, "sites": [["Fr", "4e", 0, 0.25, 0.5945], ["Tl", "4a", 0, 0, 0], ["Cu", "4c", 0.25, 0.25, 0.25], ["F", "4e", 0, 0.25, 0.285], ["F", "4e", 0, 0.25, 0.9096], ["F", "16j", 0.2217, 0.0676, 0.1183]], "relaxed_in": "r²SCAN", "starting_structure": "a guess, made by putting other elements into another crystal's structure, with its cell estimated from like compounds, by learned potentials and a fit to DFT's volumes"}, "ground_state": {"method": "r²SCAN", "program": "dft", "energy_above_hull_meV_per_atom": 0}, "notes_on_the_results": {"notes": ["By their coarse meshes of k-points, the list's energies can be several meV off.", "Spins are opposed in all of the Cu–Cu pairs at 3.66 Å. The spins form alternating (100) layers, 3.7 Å apart. The pairs that F bridges at over 140° are Cu–F–Cu at 3.66 Å (156°), all opposed.", "This is the lowest state found from nine collinear starts. The list's distances and energies, per Cu, are from rougher runs with fewer k-points, on the structure relaxed from parallel spins. With the two compared states relaxed and with the full k-points, this state lies 63 meV per Cu below parallel spins. The list leaves out further states, from −29 up.", "Without a U, the gap in r²SCAN of a compound with moments on an open d shell can be several times too narrow."]}}